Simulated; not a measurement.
{"material": "I4/mmm Ba₄Sb₂O(101) on Cmc2₁ Si₂N₂O(110)", "family": "junctions of semiconductors and insulators", "design": {"substrate": "Si2N2O", "film": "Ba4Sb2O", "fit": 1}, "method": "One abrupt interface between two stoichiometric slabs in vacuum, at 0 K, with the film strained to the substrate. Indices are on the axes of each space group's standard setting. Each crystal was relaxed beforehand in r²SCAN+rVV10 in VASP. The learned potential PET-MAD ranked its faces and endings, and with D3 chose the arrangement, and but for magnetic metals and some other magnets set the film's thinning and inner displacements and each slab's far face, which DFT holds as they are. r²SCAN+rVV10 in our DFT code (PAW, 480 eV, dipole correction) relaxed up to 6 Å on each side of the interface, and the same atoms of each slab alone, for up to three pairs of endings. The values are those of the pair with the highest work of separation less the cost of its two cuts, which is the potential's less what the bare slabs gain in DFT. Band edges are those of the unstrained bulk crystals in HSE06, plus any spin–orbit shift from r²SCAN in VASP, lined up by the atoms' potentials in each slab's middle, and followed to the interface along any field there.", "check_against_measurements": {"summary": "The valence offsets were compared with published measurements on 103 pairs, whatever face was measured, and the conduction offsets on 40, many of them derived from measured gaps. They were 0.91 and 0.93 eV off (root mean square). Half of the valence offsets were within 0.38 eV, but 19 missed by over 1 eV, and the worst by 3.9 eV. Sorted afterwards, those with a face that is said to be made neutral by a partly filled plane, or with a warning of a field, did no better than predicting no change, and those with a gap of over 6 eV were about 1.2 eV off. The work and the dipole are unchecked. About a fifth of the library was added after this comparison: most of its magnets, ordered alloys and semimetals, every crystal of over 24 atoms, and those with Pr, Nd or a noble gas.", "properties": {"valence offset": {"bar": "missed, with a mean error in a change of 0.92 eV, against a bar of 0.35 and 1.76 for predicting no change", "least_change_taken_as_resolved": "0.95 eV"}, "conduction offset": {"bar": "missed, with a mean error in a change of 0.70 eV, against a bar of 0.35 and 1.42 for predicting no change", "least_change_taken_as_resolved": "0.95 eV"}}}, "known_limit": "Our DFT code often warns that a k-mesh, which is shifted off Γ, lacks the crystal's symmetry. For 107 bulk crystals with that warning, the HSE06 gaps were within 0.1 eV of VASP's. Its effect on the slabs is untested.", "warnings": ["Nothing tests how far the two crystals would react in time, or whether this interface could be grown. Other faces, endings or oxygen contents can give very different values."], "caution": "Some of these results are doubtful; see the notes after them.", "substrate": {"formula": "Si2N2O", "space_group": "Cmc2_1", "lattice_lengths_A": [8.874, 5.489, 4.849], "face": "(110)", "cells_in_the_ending": 1, "outer_planes_before_relaxing": "SiN, O at 0.6 Å, N at 1.2 Å, Si₂ at 1.6 Å", "on_the_relaxed_bare_face": "each element's outermost atom lies at a depth of 0.0 Å for N, 0.4 Å for Si and 0.5 Å for O", "hse06_gap_eV": 6.65, "r2scan_rvv10_gap_without_spin_orbit_coupling_eV": 5.54, "spin_orbit_coupling_included": false, "bare_ionisation_energy_eV": 7.83, "bare_electron_affinity_eV": 1.18}, "film": {"formula": "Ba4Sb2O", "space_group": "I4/mmm", "lattice_lengths_A": [5.251, 5.251, 18.231], "face": "(101)", "cells_in_the_ending": 1, "outer_planes_before_relaxing": "BaO, Ba at 0.9 Å, Sb at 1.8 Å, Ba at 2.5 Å", "on_the_relaxed_bare_face": "each element's outermost atom lies at a depth of 0.0 Å for Ba, 0.2 Å for O and 1.8 Å for Sb", "note": "The lattice lengths are the unstrained crystal's, and the bare levels the strained film's.", "hse06_gap_eV": 0.96, "r2scan_rvv10_gap_without_spin_orbit_coupling_eV": 0.91, "spin_orbit_coupling_included": true, "bare_ionisation_energy_eV": 2.12, "bare_electron_affinity_eV": 1.16}, "fit": "2 cells of Ba₄Sb₂O(101) on 4 of Si₂N₂O(110), with [010] along [1-10], in 101.2 Å² and 230 atoms; the film is strained by +2.2% and −0.6% in the plane and −0.4% along its normal", "values": {"valence_offset_eV": 2.82, "conduction_offset_eV": -2.87, "work_of_separation_J_per_m2": 2.31, "shortest_distance_across_A": 1.6, "interface_dipole_eV": -2.89, "alignment": "straddling (type I), with the lower conduction edge in Ba₄Sb₂O and the higher valence edge in Ba₄Sb₂O"}, "standard_errors": {}, "definitions": {"valence_offset_eV": "The film's valence edge less the substrate's.", "conduction_offset_eV": "The film's conduction edge less the substrate's.", "work_of_separation_J_per_m2": "The energy to part the interface into two relaxed slabs, with the film still strained.", "shortest_distance_across_A": "The shortest distance between an atom of the substrate and one of the film.", "interface_dipole_eV": "How far joining raises the film's levels against the substrate's, from where a common vacuum level puts them."}, "search": ["the learned potential PET-MAD, with D3's dispersion, relaxed 64 placings of 2 pairs of endings, and has a work of separation of 2.26 J/m² for this one", "Si₂N₂O ends, before relaxing and in one cell of its face, in SiN, O at 0.6 Å, N at 1.2 Å, Si₂ at 1.6 Å", "Ba₄Sb₂O ends, before relaxing and in one cell of its face, in BaO, Ba at 0.9 Å, Sb at 1.8 Å, Ba at 2.5 Å"], "other_endings": ["in the same DFT with Ba₄Sb₂O ending in Ba, Sb at 1.0 Å, Ba at 1.7 Å, Sb at 2.4 Å, which ranks 0.35 J/m² behind: valence offset +2.79 eV, conduction offset −2.91 eV, dipole −2.32 eV and work of separation 1.96 J/m², with a bare ionisation energy of 2.72 eV for Ba₄Sb₂O and Sb–Si nearest across (its joined cell's furthest atom, of Ba, moved 2.21 Å; less sure, for a rearranged joined cell and the start of a reaction or of mixing)"], "bonding": "shortest distance across 1.60 Å (O–Si, the film's atom first); contacts within 1.17 times their covalent radii and 0.7 Å of both atoms' shortest: O–Si 2.0 per nm² at 1.60 Å, Sb–Si 2.0 per nm² at 2.58–2.59 Å, Ba–N 11.9 per nm² at 2.69–3.34 Å, Ba–O 5.9 per nm² at 2.70–3.17 Å, Ba–Si 4.0 per nm² at 3.20–3.50 Å", "structure": {"cell_A": [[0.0, 5.217, 0.0], [-19.395, 0.0, 0.0], [0.0, 0.0, 56.0]], "symbols": "N Si O N Si Si N O Si N N Si O N Si Si N O Si N N Si O N Si Si N O Si N N Si O N Si Si N O Si N N Si O N Si Si N O Si N N Si O N Si Si N O Si N N Si O N Si Si N O Si N N Si O N Si Si N O Si N N Si O N Si Si N O Si N N Si O N Si Si N O Si N N Si O N Si Si N O Si N N Si O N Si Si N O Si N N Si O N Si Si N O Si N N Si O N Si Si N O Si N N Si O N Si Si N O Si N N Si O N Si Si N O Si N Ba Sb Ba Sb Ba Ba O Ba Sb Ba Sb Ba Ba O Ba Sb Ba Sb Ba Ba O Ba Sb Ba Sb Ba Ba O Ba Sb Ba Sb Ba Ba O Ba Sb Ba Sb Ba Ba O Ba Sb Ba Sb Ba Ba O Ba Sb Ba Sb Ba Ba O Ba Sb Ba Sb Ba Ba O Ba Sb Ba Sb Ba Ba O", "substrate_atoms": 160, "positions_from_the_learned_potential_A": [[-13.82, 2.26, 6.92], [-12.32, 2.62, 7.34], [-11.73, 4.1, 7.45], [-11.37, 1.46, 8.08], [-9.67, 1.68, 8.32], [-12.12, 0.01, 8.6], [-13.8, 0.19, 8.89], [-14.33, 2.77, 9.56], [-9.7, 4.31, 10.01], [-11.38, 4.71, 10.07], [-13.8, 4.51, 11.55], [-12.13, 4.88, 11.61], [-11.87, 1.17, 12.14], [-11.37, 3.77, 12.7], [-9.7, 4.01, 13.02], [-12.12, 2.33, 13.26], [-13.8, 2.56, 13.57], [-14.29, 5.16, 14.13], [-9.7, 1.45, 14.67], [-11.37, 1.84, 14.73], [-13.8, 1.61, 16.21], [-12.12, 1.99, 16.28], [-11.87, 3.5, 16.81], [-11.37, 0.89, 17.37], [-9.7, 1.12, 17.69], [-12.12, 4.66, 17.93], [-13.8, 4.89, 18.24], [-14.29, 2.27, 18.8], [-9.7, 3.78, 19.33], [-11.37, 4.15, 19.39], [-13.81, 4.0, 20.86], [-12.13, 4.43, 20.9], [-11.98, 0.8, 21.21], [-11.39, 3.39, 22.11], [-9.67, 3.51, 22.38], [-12.13, 1.82, 22.49], [-13.79, 2.13, 22.89], [-14.29, 4.69, 23.5], [-9.78, 0.99, 24.07], [-11.41, 1.21, 23.84], [-8.97, 2.26, 6.92], [-7.47, 2.62, 7.34], [-6.88, 4.1, 7.45], [-6.52, 1.46, 8.08], [-4.82, 1.68, 8.32], [-7.27, 0.01, 8.6], [-8.95, 0.19, 8.89], [-9.48, 2.77, 9.56], [-4.85, 4.31, 10.01], [-6.53, 4.71, 10.07], [-8.95, 4.51, 11.55], [-7.28, 4.88, 11.61], [-7.02, 1.17, 12.14], [-6.52, 3.77, 12.7], [-4.85, 4.01, 13.02], [-7.27, 2.33, 13.26], [-8.95, 2.56, 13.57], [-9.44, 5.16, 14.13], [-4.85, 1.45, 14.67], [-6.52, 1.84, 14.73], [-8.95, 1.61, 16.21], [-7.27, 1.99, 16.28], [-7.02, 3.5, 16.81], [-6.52, 0.89, 17.37], [-4.85, 1.12, 17.69], [-7.27, 4.66, 17.93], [-8.95, 4.89, 18.24], [-9.44, 2.27, 18.8], [-4.86, 3.78, 19.32], [-6.53, 4.16, 19.41], [-8.96, 3.95, 20.89], [-7.28, 4.33, 20.94], [-7.09, 0.64, 21.45], [-6.55, 3.23, 22.07], [-4.86, 3.42, 22.3], [-7.24, 1.73, 22.66], [-8.91, 2.08, 23.01], [-9.35, 4.63, 23.57], [-4.86, 0.9, 24.04], [-6.5, 1.27, 24.09], [-4.12, 2.26, 6.92], [-2.62, 2.62, 7.34], [-2.03, 4.1, 7.45], [-1.67, 1.46, 8.08], [-19.37, 1.68, 8.32], [-2.42, 0.01, 8.6], [-4.1, 0.19, 8.89], [-4.63, 2.77, 9.56], [-0.0, 4.31, 10.01], [-1.68, 4.71, 10.07], [-4.1, 4.51, 11.55], [-2.43, 4.88, 11.61], [-2.17, 1.17, 12.14], [-1.68, 3.77, 12.7], [-0.0, 4.01, 13.02], [-2.43, 2.33, 13.26], [-4.1, 2.56, 13.57], [-4.59, 5.16, 14.13], [-0.0, 1.45, 14.67], [-1.68, 1.84, 14.73], [-4.1, 1.61, 16.21], [-2.43, 1.99, 16.28], [-2.17, 3.5, 16.81], [-1.68, 0.89, 17.37], [-0.0, 1.12, 17.69], [-2.43, 4.66, 17.93], [-4.1, 4.89, 18.24], [-4.59, 2.27, 18.8], [-19.39, 3.78, 19.33], [-1.67, 4.12, 19.38], [-4.1, 3.92, 20.85], [-2.44, 4.37, 20.89], [-2.29, 0.74, 21.19], [-1.69, 3.33, 22.1], [-19.37, 3.51, 22.38], [-2.43, 1.73, 22.47], [-4.08, 2.03, 22.92], [-4.59, 4.57, 23.44], [-0.1, 1.01, 24.07], [-1.73, 1.14, 23.84], [-18.67, 2.26, 6.92], [-17.16, 2.62, 7.34], [-16.58, 4.1, 7.45], [-16.21, 1.46, 8.08], [-14.52, 1.68, 8.32], [-16.97, 0.01, 8.6], [-18.65, 0.19, 8.89], [-19.18, 2.77, 9.56], [-14.55, 4.31, 10.01], [-16.23, 4.71, 10.07], [-18.65, 4.51, 11.55], [-16.98, 4.88, 11.61], [-16.72, 1.17, 12.14], [-16.22, 3.77, 12.7], [-14.55, 4.01, 13.02], [-16.97, 2.33, 13.26], [-18.65, 2.56, 13.57], [-19.14, 5.16, 14.13], [-14.55, 1.45, 14.67], [-16.22, 1.84, 14.73], [-18.65, 1.61, 16.21], [-16.97, 1.99, 16.28], [-16.72, 3.5, 16.81], [-16.22, 0.89, 17.37], [-14.55, 1.12, 17.69], [-16.97, 4.66, 17.93], [-18.65, 4.89, 18.24], [-19.14, 2.27, 18.8], [-14.55, 3.79, 19.33], [-16.23, 4.18, 19.41], [-18.66, 3.99, 20.89], [-16.98, 4.4, 20.95], [-16.77, 0.71, 21.44], [-16.25, 3.33, 22.1], [-14.56, 3.54, 22.33], [-16.94, 1.8, 22.66], [-18.63, 2.09, 22.98], [-19.05, 4.64, 23.59], [-14.56, 1.07, 24.05], [-16.21, 1.35, 24.1], [-2.72, 2.43, 49.08], [-19.0, 2.43, 48.17], [-16.69, 5.04, 48.07], [-13.98, 2.43, 47.38], [-0.99, 5.04, 46.07], [-17.08, 2.43, 45.35], [-16.73, 5.04, 45.46], [-14.18, 5.04, 44.61], [-0.9, 2.43, 43.57], [-17.85, 5.04, 42.86], [-15.39, 2.44, 42.15], [-2.28, 5.01, 41.21], [-18.59, 2.43, 40.35], [-18.58, 5.04, 40.34], [-15.51, 5.07, 39.48], [-2.39, 2.43, 38.54], [-19.33, 5.04, 37.83], [-16.88, 2.44, 37.12], [-13.46, 2.4, 36.19], [-0.68, 2.43, 35.32], [-0.67, 5.04, 35.31], [-16.99, 5.07, 34.45], [-13.57, 5.04, 33.51], [-1.42, 5.04, 32.8], [-18.36, 2.44, 32.09], [-14.94, 2.4, 31.16], [-2.16, 2.43, 30.29], [-2.16, 5.04, 30.29], [-18.34, 4.97, 29.51], [-15.03, 4.68, 28.67], [-3.46, 0.28, 27.8], [-19.32, 1.36, 26.64], [-16.89, 4.01, 25.37], [-2.4, 3.82, 24.92], [-4.16, 0.73, 25.48], [-12.42, 5.04, 49.08], [-9.3, 5.04, 48.17], [-6.99, 2.43, 48.07], [-4.29, 5.04, 47.38], [-10.69, 2.43, 46.07], [-7.38, 5.04, 45.35], [-7.03, 2.43, 45.46], [-4.49, 2.43, 44.61], [-10.6, 5.04, 43.57], [-8.15, 2.43, 42.86], [-5.69, 5.05, 42.15], [-11.97, 2.4, 41.21], [-8.89, 5.04, 40.35], [-8.88, 2.43, 40.34], [-5.81, 2.47, 39.48], [-12.09, 5.04, 38.54], [-9.64, 2.43, 37.83], [-7.18, 5.05, 37.12], [-3.76, 5.01, 36.19], [-10.38, 5.04, 35.32], [-10.37, 2.43, 35.31], [-7.29, 2.47, 34.45], [-3.88, 2.43, 33.51], [-11.12, 2.43, 32.8], [-8.66, 5.05, 32.09], [-5.25, 5.01, 31.16], [-11.86, 5.04, 30.29], [-11.86, 2.43, 30.29], [-8.64, 2.49, 29.54], [-5.35, 2.8, 28.64], [-13.14, 1.98, 27.72], [-9.61, 1.06, 26.64], [-7.18, 3.8, 25.38], [-12.12, 4.15, 24.98], [-13.82, 1.11, 25.47]], "relaxed_positions_A": [[-13.82, 2.26, 6.92], [-12.32, 2.62, 7.34], [-11.73, 4.1, 7.45], [-11.37, 1.46, 8.08], [-9.67, 1.68, 8.32], [-12.12, 0.01, 8.6], [-13.8, 0.19, 8.89], [-14.33, 2.77, 9.56], [-9.7, 4.31, 10.01], [-11.38, 4.71, 10.07], [-13.8, 4.51, 11.55], [-12.13, 4.88, 11.61], [-11.87, 1.17, 12.14], [-11.37, 3.77, 12.7], [-9.7, 4.01, 13.02], [-12.12, 2.33, 13.26], [-13.8, 2.56, 13.57], [-14.29, 5.16, 14.13], [-9.7, 1.45, 14.67], [-11.37, 1.84, 14.73], [-13.8, 1.61, 16.21], [-12.12, 1.99, 16.28], [-11.87, 3.5, 16.81], [-11.37, 0.89, 17.37], [-9.7, 1.12, 17.69], [-12.12, 4.66, 17.93], [-13.8, 4.89, 18.24], [-14.29, 2.27, 18.8], [-9.7, 3.78, 19.34], [-11.37, 4.15, 19.39], [-13.81, 4.0, 20.87], [-12.13, 4.43, 20.91], [-11.99, 0.81, 21.22], [-11.39, 3.39, 22.11], [-9.67, 3.51, 22.39], [-12.13, 1.82, 22.49], [-13.79, 2.13, 22.9], [-14.28, 4.7, 23.51], [-9.78, 1.0, 24.08], [-11.41, 1.22, 23.85], [-8.97, 2.26, 6.92], [-7.47, 2.62, 7.34], [-6.88, 4.1, 7.45], [-6.52, 1.46, 8.08], [-4.82, 1.68, 8.32], [-7.27, 0.01, 8.6], [-8.95, 0.19, 8.89], [-9.48, 2.77, 9.56], [-4.85, 4.31, 10.01], [-6.53, 4.71, 10.07], [-8.95, 4.51, 11.55], [-7.28, 4.88, 11.61], [-7.02, 1.17, 12.14], [-6.52, 3.77, 12.7], [-4.85, 4.01, 13.02], [-7.27, 2.33, 13.26], [-8.95, 2.56, 13.57], [-9.44, 5.16, 14.13], [-4.85, 1.45, 14.67], [-6.52, 1.84, 14.73], [-8.95, 1.61, 16.21], [-7.27, 1.99, 16.28], [-7.02, 3.5, 16.81], [-6.52, 0.89, 17.37], [-4.85, 1.12, 17.69], [-7.27, 4.66, 17.93], [-8.95, 4.89, 18.24], [-9.44, 2.27, 18.8], [-4.86, 3.78, 19.33], [-6.53, 4.17, 19.41], [-8.96, 3.95, 20.89], [-7.28, 4.34, 20.95], [-7.1, 0.66, 21.44], [-6.55, 3.24, 22.08], [-4.86, 3.42, 22.32], [-7.24, 1.73, 22.66], [-8.91, 2.1, 23.03], [-9.35, 4.65, 23.57], [-4.86, 0.91, 24.05], [-6.5, 1.26, 24.09], [-4.12, 2.26, 6.92], [-2.62, 2.62, 7.34], [-2.03, 4.1, 7.45], [-1.67, 1.46, 8.08], [-19.37, 1.68, 8.32], [-2.42, 0.01, 8.6], [-4.1, 0.19, 8.89], [-4.63, 2.77, 9.56], [-0.0, 4.31, 10.01], [-1.68, 4.71, 10.07], [-4.1, 4.51, 11.55], [-2.43, 4.88, 11.61], [-2.17, 1.17, 12.14], [-1.68, 3.77, 12.7], [-0.0, 4.01, 13.02], [-2.43, 2.33, 13.26], [-4.1, 2.56, 13.57], [-4.59, 5.16, 14.13], [-0.0, 1.45, 14.67], [-1.68, 1.84, 14.73], [-4.1, 1.61, 16.21], [-2.43, 1.99, 16.28], [-2.17, 3.5, 16.81], [-1.68, 0.89, 17.37], [-0.0, 1.12, 17.69], [-2.43, 4.66, 17.93], [-4.1, 4.89, 18.24], [-4.59, 2.27, 18.8], [-19.4, 3.78, 19.34], [-1.68, 4.13, 19.39], [-4.1, 3.92, 20.86], [-2.44, 4.37, 20.9], [-2.29, 0.75, 21.19], [-1.69, 3.33, 22.1], [-19.37, 3.51, 22.38], [-2.43, 1.74, 22.48], [-4.08, 2.03, 22.93], [-4.57, 4.57, 23.45], [-0.09, 1.0, 24.07], [-1.73, 1.14, 23.85], [-18.67, 2.26, 6.92], [-17.16, 2.62, 7.34], [-16.58, 4.1, 7.45], [-16.21, 1.46, 8.08], [-14.52, 1.68, 8.32], [-16.97, 0.01, 8.6], [-18.65, 0.19, 8.89], [-19.18, 2.77, 9.56], [-14.55, 4.31, 10.01], [-16.23, 4.71, 10.07], [-18.65, 4.51, 11.55], [-16.98, 4.88, 11.61], [-16.72, 1.17, 12.14], [-16.22, 3.77, 12.7], [-14.55, 4.01, 13.02], [-16.97, 2.33, 13.26], [-18.65, 2.56, 13.57], [-19.14, 5.16, 14.13], [-14.55, 1.45, 14.67], [-16.22, 1.84, 14.73], [-18.65, 1.61, 16.21], [-16.97, 1.99, 16.28], [-16.72, 3.5, 16.81], [-16.22, 0.89, 17.37], [-14.55, 1.12, 17.69], [-16.97, 4.66, 17.93], [-18.65, 4.89, 18.24], [-19.14, 2.27, 18.8], [-14.55, 3.79, 19.34], [-16.23, 4.18, 19.41], [-18.66, 3.99, 20.89], [-16.98, 4.4, 20.95], [-16.78, 0.73, 21.42], [-16.25, 3.34, 22.11], [-14.56, 3.54, 22.35], [-16.94, 1.8, 22.66], [-18.63, 2.09, 22.99], [-19.05, 4.64, 23.58], [-14.56, 1.07, 24.06], [-16.21, 1.35, 24.09], [-2.72, 2.45, 49.09], [-19.0, 2.45, 48.18], [-16.68, 5.06, 48.08], [-13.98, 2.45, 47.39], [-0.99, 5.06, 46.08], [-17.07, 2.45, 45.37], [-16.72, 5.06, 45.47], [-14.18, 5.06, 44.63], [-0.9, 2.45, 43.58], [-17.84, 5.06, 42.87], [-15.39, 2.45, 42.16], [-2.27, 5.03, 41.23], [-18.58, 2.45, 40.36], [-18.58, 5.06, 40.36], [-15.5, 5.09, 39.49], [-2.39, 2.45, 38.55], [-19.33, 5.06, 37.84], [-16.87, 2.45, 37.13], [-13.46, 2.42, 36.2], [-0.67, 2.45, 35.33], [-0.67, 5.06, 35.33], [-16.99, 5.09, 34.46], [-13.57, 5.06, 33.52], [-1.42, 5.06, 32.81], [-18.36, 2.45, 32.1], [-14.94, 2.42, 31.17], [-2.16, 2.45, 30.3], [-2.16, 5.06, 30.3], [-18.37, 5.03, 29.53], [-15.06, 4.7, 28.66], [-3.43, 0.3, 27.8], [-19.29, 1.35, 26.63], [-16.89, 3.99, 25.39], [-2.39, 3.77, 24.95], [-4.15, 0.73, 25.49], [-12.41, 5.06, 49.09], [-9.3, 5.06, 48.18], [-6.98, 2.45, 48.08], [-4.28, 5.06, 47.39], [-10.68, 2.45, 46.08], [-7.38, 5.06, 45.37], [-7.03, 2.45, 45.47], [-4.48, 2.45, 44.63], [-10.6, 5.06, 43.58], [-8.15, 2.45, 42.87], [-5.69, 5.06, 42.16], [-11.97, 2.42, 41.23], [-8.89, 5.06, 40.36], [-8.88, 2.45, 40.36], [-5.8, 2.48, 39.49], [-12.08, 5.06, 38.55], [-9.63, 2.45, 37.84], [-7.17, 5.06, 37.13], [-3.76, 5.03, 36.2], [-10.37, 5.06, 35.33], [-10.37, 2.45, 35.33], [-7.29, 2.48, 34.46], [-3.87, 2.45, 33.52], [-11.12, 2.45, 32.81], [-8.66, 5.06, 32.1], [-5.24, 5.03, 31.17], [-11.86, 5.06, 30.3], [-11.85, 2.45, 30.3], [-8.67, 2.47, 29.54], [-5.37, 2.8, 28.64], [-13.14, 1.99, 27.72], [-9.6, 1.04, 26.65], [-7.18, 3.81, 25.41], [-12.11, 4.11, 25.0], [-13.82, 1.12, 25.47]], "largest_force_eV_per_A": 0.077}, "notes_on_the_results": {"warnings": ["The slab of Ba₄Sb₂O carries a field, by which its levels are put 0.15 eV higher at the interface than in its middle. The values are less sure for that.", "The joined cell has rearranged, moving an atom of Ba in Ba₄Sb₂O by 1.9 Å, and another search could end elsewhere.", "The crystals have begun to react or mix, and the values include that. These atoms have lost at least half of their shortest bonds to their own crystal, and are bonded to the other: 1 Ba of Ba₄Sb₂O (from O to O) and 1 Ba of Ba₄Sb₂O (from O to N)."]}, "run_times": ["structure search with the learned potential PET-MAD and D3 (230 atoms): 960 s on 16 vCPUs (AMD EPYC).", "r²SCAN+rVV10 potentials and edges of a bulk crystal in our DFT code, 2 runs (7 to 10 atoms): 7 to 12 s each on 16 vCPUs (AMD EPYC).", "HSE06 band edges of a bulk crystal in our DFT code, 2 runs (7 to 10 atoms): 7 s each on 16 vCPUs (AMD EPYC).", "r²SCAN+rVV10 relaxation of a slab in our DFT code, 5 runs (70 to 230 atoms): 127 to 1,338 s each on 16 vCPUs (AMD EPYC).", "r²SCAN+rVV10 single point of a slab in our DFT code, 5 runs (70 to 230 atoms): 80 to 438 s each on 16 vCPUs (AMD EPYC)."]}